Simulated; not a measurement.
{"film": "amorphous In–Ga oxide (In:Ga = 2:1)", "defect": "an added N₂ molecule", "method": "Plane-wave PAW DFT in our DFT code, at the one k-point (¼, ¼, ¼) and at the film's own fixed lattice. r²SCAN found the structures, with the middle of a smooth cutoff at 330 eV in the searches and then at 540 eV. HSE06, DD-PBE0 and HISS are single points at those structures, at 510 eV. DD-PBE0 has 1/ε∞ = 0.259 of exact exchange, by the film's calculated ε∞, and HISS is a double range-separated hybrid. An even number of electrons was relaxed without spin, and then tested for a lower magnetic state in r²SCAN, but not in the hybrids. \"HSE06, relaxed\" is no single point, but has each structure converged again in HSE06. At each charge DFT relaxed starting structures about the site. Where a first round of those gave a form of the wanted sort, with an even number of electrons, a learned potential proposed more. The lowest form of that sort was taken, which needn't be the lowest in the cell. Where hops were searched, it then settled, step by step, into any lower minimum that it reaches with its charge kept, either over less than 0.2 eV or, if that minimum is no hop away, by a way no higher than its lowest hop. The film wasn't annealed about it. Only whole, neutral N₂ was searched. The first starts lay within about 3.5 Å of the chosen O, and were followed wherever they relaxed to. No dispersion correction was added, which would lower a molecule's energy in the film. Its turning and rattling are treated as harmonic vibrations, which is crude in a wide void. A formation energy counts from the free molecule at rest. A site that has no such form, as one that traps nothing, has no value. Two sites that lead to one form count once. Each quantity is over the sites that have it in all the methods shown, if there are at least four, and a method that lacks over a fifth of its sites isn't shown. Any groups are by the metals about the defect's anion, or for a level or a filling about the O that was taken out.", "film's_making": "The film is modelled by 8 cubic, periodic and stoichiometric cells of 180 atoms, with no surface and no hydrogen of their own. A learned potential cooled each from a melt, at 10 K/ps from 1,900 to 700 K, at no pressure. r²SCAN relaxed the cells to zero pressure, though a cube keeps a shear stress of about 1 GPa, and aged them: it put a vacancy (neutral, and +2) or a proton at each O, or a hydride beside each metal atom, relaxed, undid that and relaxed again, and kept any form that was over 0.04 eV lower with no O–O or metal–metal bond. A wider search can still find lower ones. A sputtered or ALD film isn't made so, and its structure may differ.", "known_errors": {"levels": "At 30 sites of ten such defects in three compositions, r²SCAN's search was repeated with up to twice the starts and other random shakes. Of their 55 forms, 51 kept their energy within 0.05 eV. The other four differed by 0.3 to 0.5 eV (20 to 35% of r²SCAN's mean gap), two each way, so a search can miss a lower form. In cells four times as large, relaxed again in r²SCAN at the lower cutoff and with no new search, 55 formation energies moved by 0.13 eV, and 39 levels by 0.12 (root mean squares; both about 9% of that gap). Those of charged added O, of two holes and of two trapped electrons moved by up to 0.5. At the same structures, 16 r²SCAN levels differed in VASP by 0.04 eV, and 47 formation energies by 0.08 (root mean squares; 3 and 6% of that gap)."}, "lab_check": {"levels": "No energy or level of this defect in an amorphous film was compared with a measurement, so those and their trends with composition are unchecked."}, "density_g/cm³": 6.44, "sites": "8 in 8 cells, each an O that was chosen beside its cell's widest void", "of_which_had_their_hops_searched,_and_so_could_settle_lower": 8, "mean_gap_eV": {"r²SCAN": 1.44, "HSE06": 2.44, "DD-PBE0": 3.22, "HISS": 3.39, "HSE06, relaxed": 2.49}, "the formation energy at charge 0, in eV": {"sites": 8, "mean": {"r²SCAN": 1.48, "HSE06": 1.81, "DD-PBE0": 1.78, "HISS": 1.58, "HSE06, relaxed": 1.82}, "standard_deviation": {"r²SCAN": 0.62, "HSE06": 0.65, "DD-PBE0": 0.65, "HISS": 0.69, "HSE06, relaxed": 0.68}, "least": {"r²SCAN": 0.76, "HSE06": 1.04, "DD-PBE0": 1.01, "HISS": 0.84, "HSE06, relaxed": 1.0}, "most": {"r²SCAN": 2.33, "HSE06": 2.8, "DD-PBE0": 2.78, "HISS": 2.77, "HSE06, relaxed": 2.8}}}